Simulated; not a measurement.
{"material": "Fm-3m VN(100) on R-3m NaTlO₂(10-14)", "family": "metals on semiconductors and insulators", "design": {"substrate": "NaTlO2", "film": "VN", "fit": 1}, "method": "One abrupt interface between two stoichiometric slabs in vacuum, at 0 K, with the film strained to the substrate. Indices are on the axes of each space group's standard setting. Each crystal was relaxed beforehand in r²SCAN+rVV10 in VASP. The learned potential PET-MAD ranked its faces and endings, and with D3 chose the arrangement, and but for magnetic metals and some other magnets set the film's thinning and inner displacements and each slab's far face, which DFT holds as they are. r²SCAN+rVV10 in our DFT code (PAW, 480 eV, dipole correction) relaxed up to 6 Å on each side of the interface, and the same atoms of each slab alone, for up to three pairs of endings. The values are those of the pair with the highest work of separation less the cost of its two cuts, which is the potential's less what the bare slabs gain in DFT. Band edges are those of the unstrained bulk crystals in HSE06, plus any spin–orbit shift from r²SCAN in VASP, lined up by the atoms' potentials in each slab's middle, and followed to the interface along any field there.", "check_against_measurements": {"summary": "The barriers were compared with published measurements on 249 pairs, whatever face was measured and with a pair's two barriers related by its measured gap, and were 0.45 eV off for electrons and 0.53 for holes (root mean square), with the largest misses on wide gaps. Their differences between two substrates under one metal beat predicting none, though for electrons only narrowly without the gaps of over 5 eV, but those between two metals on one substrate didn't: they were 0.44 eV off against 0.38, though 70% of those measured at 0.2 eV or more had the right sign. The works were compared with those of 62 pairs, mostly from liquid drops on ceramics or glass and then raised by 28% (the median by which the solid metals' calculated surface energies exceed their liquids' measured surface tensions), and were 0.76 J/m² too high on average, most of all on nitrides, SiC and diamond, and their differences were worse than predicting none (1.04 against 0.54 J/m²). The dipole is unchecked. Where two metals' barriers were calculated to differ by 0.65 eV or more, the measured difference was typically a third of that, so a ranking of metals is the calculation's, and may not hold in real contacts. The 25 electron barriers that were calculated at 0.6 eV or less, with 1.5 eV or more for holes, were 0.5 eV too low on average. About a fifth of the library was added after this comparison: most of its magnets, ordered alloys and semimetals, every crystal of over 24 atoms, and those with Pr, Nd or a noble gas. Eleven electron barriers with those metals, seven of them Cr's, were then 0.77 eV off, or 0.43 without Cr on BN, which was 2.2 eV too low. Three more were stopped unfinished.", "properties": {"electron barrier": {"bar": "missed, with an error in a change of substrate of 0.63 eV, against a bar of 0.40 and 1.31 for predicting no change", "least_change_taken_as_resolved": "0.65 eV"}, "hole barrier": {"bar": "missed, with an error in a change of substrate of 0.80 eV, against a bar of 0.40 and 1.71 for predicting no change", "least_change_taken_as_resolved": "0.8 eV"}}, "failed": {"a barrier's change between two metals on one substrate": "an error of 0.44 eV, against a bar of 0.40 and 0.38 for predicting no change", "work of separation": "an error in a change of 1.04 J/m², against a bar of 0.45 and 0.54 for predicting no change"}}, "known_limit": "Against measurements of liquid metals on crystals with a gap, this method's works of separation did worse than predicting no change. They are those of ideal, clean faces, and can be many times the measured ones, above all on diamond, SiC and nitrides. Our DFT code often warns that a k-mesh, which is shifted off Γ, lacks the crystal's symmetry. For 107 bulk crystals with that warning, the HSE06 gaps were within 0.1 eV of VASP's. Its effect on the slabs is untested.", "warnings": ["VN is taken to have no magnetic order, and so has no spin here, whether or not r²SCAN would give it a moment.", "Nothing tests how far the two crystals would react in time, or whether this interface could be grown. Other faces, endings or oxygen contents can give very different values."], "caution": "Some of these results are doubtful; see the notes after them.", "substrate": {"formula": "NaTlO2", "space_group": "R-3m", "lattice_lengths_A": [3.357, 3.357, 16.242], "face": "(10-14)", "cells_in_the_ending": 1, "outer_planes_before_relaxing": "NaTlO₂, NaTlO₂ at 2.4 Å", "on_the_relaxed_bare_face": "each element's outermost atom lies at a depth of 0.0 Å for O, 0.0 Å for Na and 0.1 Å for Tl", "hse06_gap_eV": 1.83, "r2scan_rvv10_gap_without_spin_orbit_coupling_eV": 1.05, "spin_orbit_coupling_included": true, "bare_ionisation_energy_eV": 6.0, "bare_electron_affinity_eV": 4.17}, "film": {"formula": "VN", "space_group": "Fm-3m", "lattice_lengths_A": [4.099, 4.099, 4.099], "face": "(100)", "cells_in_the_ending": 1, "outer_planes_before_relaxing": "VN, VN at 2.0 Å", "on_the_relaxed_bare_face": "each element's outermost atom lies at a depth of 0.0 Å for N and 0.2 Å for V", "note": "The lattice lengths are the unstrained crystal's, and the bare levels the strained film's.", "bare_work_function_eV": 3.55}, "fit": "5 cells of VN(100) on 2 of NaTlO₂(10-14), with [031] along [20-2-1], in 44.7 Å² and 140 atoms; the film is strained by +3.6% and +2.7% in the plane and −1.5% along its normal", "values": {"electron_barrier_eV": -0.5, "hole_barrier_eV": 2.33, "work_of_separation_J_per_m2": 2.29, "shortest_distance_across_A": 1.64, "interface_dipole_eV": -0.12}, "standard_errors": {"electron_barrier_eV": 0.5, "hole_barrier_eV": 0.5, "interface_dipole_eV": 0.5}, "definitions": {"electron_barrier_eV": "The substrate's conduction edge less the Fermi level.", "hole_barrier_eV": "The Fermi level less the substrate's valence edge.", "work_of_separation_J_per_m2": "The energy to part the interface into two relaxed slabs, with the film still strained.", "shortest_distance_across_A": "The shortest distance between an atom of the substrate and one of the film.", "interface_dipole_eV": "How far joining raises the film's levels against the substrate's, from where a common vacuum level puts them.", "standard_errors": "Rough allowances for tied endings, a field in a slab, charge in r²SCAN's bands or a semimetal's gap on the k-mesh. They aren't statistical, and leave out the method's own error."}, "search": ["the learned potential PET-MAD, with D3's dispersion, relaxed 32 placings, and has a work of separation of 2.51 J/m² for this one", "NaTlO₂ ends, before relaxing and in one cell of its face, in NaTlO₂, NaTlO₂ at 2.4 Å", "VN ends, before relaxing and in one cell of its face, in VN, VN at 2.0 Å"], "other_endings": [], "bonding": "shortest distance across 1.64 Å (V–O, the film's atom first); contacts within 1.17 times their covalent radii and 0.7 Å of both atoms' shortest: V–O 6.7 per nm² at 1.64–1.69 Å, N–Na 2.2 per nm² at 2.65 Å, V–Tl 2.2 per nm² at 3.36 Å", "structure": {"cell_A": [[0.0, 6.658, 0.0], [-6.713, 0.0, 0.0], [0.0, 0.0, 48.0]], "symbols": "O Na Tl O O Na Tl O O Na Tl O O Na Tl O O Na Tl O O Na Tl O O Na Tl O O Na Tl O O Na Tl O O Na Tl O O Na Tl O O Na Tl O O Na Tl O O Na Tl O O Na Tl O O Na Tl O O Na Tl O O Na Tl O O Na Tl O O Na Tl O V N V N V N V N V N V N V N V N V N V N V N V N V N V N V N V N V N V N V N V N V N V N V N V N V N V N V N V N V N V N", "substrate_atoms": 80, "positions_from_the_learned_potential_A": [[-3.35, 6.57, 6.56], [-1.68, 4.78, 6.59], [-1.67, 1.35, 6.67], [-3.36, 2.93, 6.67], [-1.68, 1.55, 8.98], [-3.36, 6.44, 9.02], [-3.36, 3.1, 9.0], [-1.68, 4.68, 9.05], [-3.36, 3.23, 11.3], [-1.68, 1.47, 11.37], [-1.68, 4.8, 11.37], [-3.36, 6.38, 11.43], [-1.68, 4.92, 13.66], [-3.36, 3.16, 13.73], [-3.36, 6.49, 13.73], [-1.68, 1.41, 13.79], [-3.36, 6.61, 16.03], [-1.68, 4.86, 16.09], [-1.68, 1.53, 16.09], [-3.36, 3.1, 16.16], [-1.68, 1.65, 18.39], [-3.36, 6.55, 18.46], [-3.36, 3.22, 18.46], [-1.68, 4.79, 18.52], [-3.36, 3.34, 20.75], [-1.68, 1.58, 20.82], [-1.68, 4.91, 20.82], [-3.36, 6.49, 20.88], [-1.68, 5.03, 23.12], [-3.36, 3.27, 23.18], [-3.36, 6.6, 23.18], [-1.68, 1.52, 23.25], [-3.31, 0.06, 25.54], [-1.6, 4.93, 25.33], [-1.68, 1.65, 25.5], [-3.35, 3.15, 25.65], [-2.8, 2.67, 29.51], [-3.58, 0.76, 28.76], [-6.56, 3.33, 28.28], [-1.58, 6.62, 29.43], [-6.71, 6.57, 6.56], [-5.03, 4.78, 6.59], [-5.03, 1.35, 6.67], [-0.01, 2.93, 6.67], [-5.04, 1.55, 8.98], [-0.0, 6.44, 9.02], [-0.0, 3.1, 9.0], [-5.04, 4.68, 9.05], [-6.71, 3.23, 11.3], [-5.03, 1.47, 11.37], [-5.03, 4.8, 11.37], [-6.71, 6.38, 11.43], [-5.03, 4.92, 13.66], [-6.71, 3.16, 13.73], [-6.71, 6.49, 13.73], [-5.03, 1.41, 13.79], [-6.71, 6.61, 16.03], [-5.03, 4.86, 16.09], [-5.03, 1.53, 16.09], [-6.71, 3.1, 16.16], [-5.03, 1.65, 18.39], [-6.71, 6.55, 18.46], [-6.71, 3.22, 18.46], [-5.03, 4.79, 18.52], [-6.71, 3.34, 20.75], [-5.03, 1.58, 20.82], [-5.03, 4.91, 20.82], [-6.71, 6.49, 20.88], [-5.03, 5.03, 23.12], [-6.71, 3.27, 23.18], [-6.71, 6.6, 23.18], [-5.03, 1.52, 23.25], [-0.04, 0.02, 25.57], [-5.03, 4.88, 25.39], [-5.04, 1.62, 25.67], [-0.07, 3.19, 25.74], [-5.34, 1.6, 27.88], [-6.52, 6.44, 28.05], [-2.92, 4.4, 27.83], [-4.62, 5.44, 29.43], [-3.67, 0.72, 41.23], [-3.0, 2.72, 41.44], [-5.68, 1.39, 39.43], [-3.67, 0.73, 39.36], [-3.68, 0.72, 37.35], [-5.69, 1.39, 37.35], [-5.46, 1.52, 35.42], [-3.57, 0.7, 35.32], [-3.59, 0.65, 33.11], [-5.63, 1.42, 33.38], [-5.72, 1.68, 31.56], [-3.74, 0.74, 31.33], [-0.99, 2.06, 41.23], [-0.31, 4.05, 41.44], [-2.99, 2.72, 39.43], [-0.98, 2.06, 39.36], [-0.99, 2.05, 37.35], [-3.01, 2.72, 37.35], [-3.16, 2.62, 35.38], [-0.97, 2.04, 35.37], [-1.05, 1.93, 33.42], [-2.94, 2.71, 33.32], [-2.6, 2.81, 31.15], [-0.86, 2.12, 31.36], [-2.33, 4.72, 41.23], [-1.66, 0.06, 41.44], [-4.34, 5.38, 39.43], [-2.33, 4.72, 39.36], [-2.33, 4.72, 37.35], [-4.35, 5.38, 37.35], [-4.12, 5.49, 35.37], [-2.31, 4.65, 35.36], [-2.4, 4.87, 33.37], [-4.36, 5.4, 33.32], [-4.66, 5.32, 31.1], [-2.26, 4.69, 31.34], [-6.36, 6.05, 41.23], [-5.68, 1.39, 41.44], [-1.65, 0.06, 39.43], [-6.35, 6.05, 39.36], [-6.36, 6.05, 37.35], [-1.66, 0.06, 37.35], [-1.52, 6.61, 35.32], [-6.23, 6.12, 35.39], [-6.45, 6.06, 33.41], [-1.66, 0.05, 33.26], [-1.52, 6.42, 31.07], [-6.38, 6.08, 31.38], [-5.02, 3.39, 41.23], [-4.34, 5.39, 41.44], [-0.31, 4.05, 39.43], [-5.01, 3.39, 39.36], [-5.02, 3.39, 37.35], [-0.32, 4.05, 37.35], [-0.35, 4.28, 35.36], [-5.03, 3.49, 35.34], [-4.77, 3.37, 33.37], [-0.33, 4.06, 33.4], [-0.27, 4.09, 31.57], [-5.05, 3.44, 31.34]], "relaxed_positions_A": [[-3.35, 6.57, 6.56], [-1.68, 4.78, 6.59], [-1.67, 1.35, 6.67], [-3.36, 2.93, 6.67], [-1.68, 1.55, 8.98], [-3.36, 6.44, 9.02], [-3.36, 3.1, 9.0], [-1.68, 4.68, 9.05], [-3.36, 3.23, 11.3], [-1.68, 1.47, 11.37], [-1.68, 4.8, 11.37], [-3.36, 6.38, 11.43], [-1.68, 4.92, 13.66], [-3.36, 3.16, 13.73], [-3.36, 6.49, 13.73], [-1.68, 1.41, 13.79], [-3.36, 6.61, 16.03], [-1.68, 4.86, 16.09], [-1.68, 1.53, 16.09], [-3.36, 3.1, 16.16], [-1.68, 1.65, 18.39], [-3.36, 6.55, 18.46], [-3.36, 3.22, 18.46], [-1.68, 4.79, 18.52], [-3.36, 3.34, 20.75], [-1.68, 1.58, 20.82], [-1.68, 4.91, 20.82], [-3.36, 6.49, 20.88], [-1.68, 5.03, 23.12], [-3.36, 3.27, 23.18], [-3.36, 6.6, 23.18], [-1.68, 1.52, 23.25], [-3.32, 0.06, 25.54], [-1.62, 4.93, 25.36], [-1.68, 1.65, 25.51], [-3.34, 3.15, 25.6], [-2.69, 2.61, 29.43], [-3.55, 0.7, 28.71], [-6.58, 3.31, 28.29], [-1.57, 6.51, 29.39], [-6.71, 6.57, 6.56], [-5.03, 4.78, 6.59], [-5.03, 1.35, 6.67], [-0.01, 2.93, 6.67], [-5.04, 1.55, 8.98], [-0.0, 6.44, 9.02], [-0.0, 3.1, 9.0], [-5.04, 4.68, 9.05], [-6.71, 3.23, 11.3], [-5.03, 1.47, 11.37], [-5.03, 4.8, 11.37], [-6.71, 6.38, 11.43], [-5.03, 4.92, 13.66], [-6.71, 3.16, 13.73], [-6.71, 6.49, 13.73], [-5.03, 1.41, 13.79], [-6.71, 6.61, 16.03], [-5.03, 4.86, 16.09], [-5.03, 1.53, 16.09], [-6.71, 3.1, 16.16], [-5.03, 1.65, 18.39], [-6.71, 6.55, 18.46], [-6.71, 3.22, 18.46], [-5.03, 4.79, 18.52], [-6.71, 3.34, 20.75], [-5.03, 1.58, 20.82], [-5.03, 4.91, 20.82], [-6.71, 6.49, 20.88], [-5.03, 5.03, 23.12], [-6.71, 3.27, 23.18], [-6.71, 6.6, 23.18], [-5.03, 1.52, 23.25], [-0.04, 0.03, 25.57], [-5.03, 4.89, 25.4], [-5.03, 1.63, 25.66], [-0.05, 3.19, 25.75], [-5.31, 1.62, 27.87], [-6.48, 6.42, 28.04], [-2.97, 4.37, 27.87], [-4.63, 5.43, 29.41], [-3.63, 0.65, 41.22], [-2.96, 2.65, 41.44], [-5.64, 1.31, 39.43], [-3.63, 0.65, 39.36], [-3.64, 0.65, 37.34], [-5.65, 1.31, 37.34], [-5.38, 1.45, 35.36], [-3.53, 0.57, 35.34], [-3.78, 0.69, 33.3], [-5.73, 1.34, 33.4], [-5.55, 1.57, 31.54], [-3.66, 0.78, 31.35], [-0.95, 1.98, 41.22], [-0.27, 3.98, 41.44], [-2.96, 2.64, 39.43], [-0.94, 1.98, 39.36], [-0.95, 1.98, 37.34], [-2.97, 2.64, 37.34], [-3.09, 2.51, 35.36], [-0.97, 1.98, 35.38], [-1.17, 1.8, 33.44], [-2.93, 2.68, 33.3], [-2.64, 2.62, 31.09], [-0.87, 2.01, 31.38], [-2.29, 4.64, 41.22], [-1.62, -0.02, 41.44], [-4.3, 5.31, 39.43], [-2.29, 4.64, 39.36], [-2.3, 4.64, 37.34], [-4.31, 5.31, 37.34], [-4.38, 5.4, 35.32], [-2.38, 4.6, 35.36], [-2.16, 4.78, 33.37], [-4.35, 5.33, 33.25], [-4.68, 5.23, 31.09], [-2.26, 4.6, 31.36], [-6.32, 5.97, 41.22], [-5.64, 1.31, 41.44], [-1.61, -0.02, 39.43], [-6.31, 5.97, 39.36], [-6.32, 5.97, 37.34], [-1.62, -0.02, 37.34], [-1.48, 6.48, 35.36], [-6.25, 6.1, 35.38], [-6.37, 5.92, 33.4], [-1.68, -0.02, 33.3], [-1.56, 6.39, 31.02], [-6.4, 6.0, 31.39], [-4.98, 3.31, 41.22], [-4.3, 5.31, 41.44], [-0.27, 3.98, 39.43], [-4.97, 3.31, 39.36], [-4.98, 3.31, 37.34], [-0.28, 3.98, 37.34], [-0.37, 4.18, 35.33], [-5.0, 3.41, 35.32], [-4.77, 3.23, 33.29], [-0.26, 3.95, 33.39], [-0.32, 4.01, 31.54], [-5.06, 3.4, 31.28]], "largest_force_eV_per_A": 0.078}, "notes_on_the_results": {"warnings": ["The Fermi level has reached r²SCAN's own conduction band, whose carriers hold it back, so the barriers are less sure. The edges are read just behind the relaxed atoms.", "A negative barrier's size isn't reliable, since the edges were corrected after the charge had settled, and the k-mesh misses the band's extremum. It means that there is little or no barrier, and that the other is about the gap.", "The joined cell has rearranged, moving an atom of O in NaTlO₂ by 2.1 Å, and another search could end elsewhere.", "The crystals have begun to react or mix, and the values include that. These atoms have lost at least half of their shortest bonds to their own crystal, and are bonded to the other: 1 O of NaTlO₂ (from Tl to V) and 1 Tl of NaTlO₂ (from O to V)."]}, "run_times": ["structure search with the learned potential PET-MAD and D3 (140 atoms): 219 s on 16 vCPUs (Intel Xeon).", "r²SCAN+rVV10 potentials and edges of a bulk crystal in our DFT code (4 atoms): 12 s on 16 vCPUs (AMD EPYC).", "HSE06 band edges of a bulk crystal in our DFT code (4 atoms): 7 s on 16 vCPUs (AMD EPYC).", "r²SCAN+rVV10 relaxation of a slab in our DFT code, 4 runs (60 to 140 atoms): 112 to 1,853 s each on 16 vCPUs (AMD EPYC, Intel Xeon).", "r²SCAN+rVV10 single point of a slab in our DFT code (140 atoms): 216 s on 60 vCPUs (Intel Xeon).", "r²SCAN+rVV10 single point of a slab in our DFT code, 2 runs (60 to 80 atoms): 115 to 238 s each on 16 vCPUs (Intel Xeon)."]}